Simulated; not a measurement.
{"series": "Adsorption of the hydrides of Si, P, S and Cl on bare amorphous Al₂O₃", "what_changes": "the element", "about": "These values are gathered from the members' own records, and the series may have further members that aren't given here. A pair of members is compared in the methods that have both. The methods disagree on it if two put it in opposite orders, each by more than any stated margin, and it's otherwise too close to tell if one is within that margin. Signs are counted likewise. A percentage is null where the mean size is within the margin. Agreement between methods doesn't show that they're right.", "quantities": [{"quantity": "adsorption energy, in eV", "methods_and_checks": ["Plane-wave PAW DFT, with one adsorbate in a periodic slab's cell. A learned potential proposed the poses, r²SCAN+rVV10 relaxed the best, and the other functionals took its lowest structure, which they relaxed again on metals and left as it was elsewhere, so another form may be lower in them. Each value is for the lowest structure found in which the adsorbate stays whole, counted from the clean slab and the free adsorbate, and is negative for binding. A member that reacted in every start, or in effect in its lowest structure, is missing. Reactions weren't searched for and no barrier was calculated, so a member with no remark on a lower product may be only metastable too. Members can also differ in their cell, as each one's coverage shows, and unlike surfaces in their slab's thickness and in how fully they're ended."], "members": [{"member": "SiH4", "note": "0.9 per nm²; H partly bonded to the surface's Al at 2.05 Å; the search also met a lower product of a reaction, at -1.44 eV in r²SCAN+rVV10; its class is unchecked against measurements. ", "r²SCAN+rVV10": -0.4, "rev-vdW-DF2": -0.35, "RPBE-D3": -0.33, "HSE06-D3": -0.48, "ωB97M-V": -0.41}, {"member": "PH3", "note": "0.9 per nm²; P bonded to the surface's Al at 2.58 Å; its class is unchecked against measurements. ", "rev-vdW-DF2": -0.77, "RPBE-D3": -0.76, "HSE06-D3": -0.93, "ωB97M-V": -0.8}, {"member": "H2S", "note": "0.9 per nm²; S bonded to the surface's Al at 2.48 Å, hydrogen-bonded; the search also met a lower product of a reaction, at -1.78 eV in r²SCAN+rVV10; its class is unchecked against measurements. ", "rev-vdW-DF2": -0.81, "RPBE-D3": -0.81, "HSE06-D3": -0.9, "ωB97M-V": -0.8}, {"member": "HCl", "note": "0.9 per nm²; Cl partly bonded to the surface's Al at 2.76 Å, hydrogen-bonded; the search also met a lower product of a reaction, at -2.39 eV in r²SCAN+rVV10; its class is unchecked against measurements. ", "r²SCAN+rVV10": -0.6, "rev-vdW-DF2": -0.52, "RPBE-D3": -0.49, "HSE06-D3": -0.6, "ωB97M-V": -0.6}]}]}